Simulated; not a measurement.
{"material": "I4/mmm CsAuCl₃(001) on Pnna GeAsSe(001)", "family": "junctions of semiconductors and insulators", "design": {"substrate": "GeAsSe", "film": "CsAuCl3", "fit": 1}, "method": "One abrupt interface between two stoichiometric slabs in vacuum, at 0 K, with the film strained to the substrate. Indices are on the axes of each space group's standard setting. Each crystal was relaxed beforehand in r²SCAN+rVV10 in VASP. The learned potential PET-MAD ranked its faces and endings, and with D3 chose the arrangement, and but for magnetic metals and some other magnets set the film's thinning and inner displacements and each slab's far face, which DFT holds as they are. r²SCAN+rVV10 in our DFT code (PAW, 480 eV, dipole correction) relaxed up to 6 Å on each side of the interface, and the same atoms of each slab alone, for up to three pairs of endings. The values are those of the pair with the highest work of separation less the cost of its two cuts, which is the potential's less what the bare slabs gain in DFT. Band edges are those of the unstrained bulk crystals in HSE06, plus any spin–orbit shift from r²SCAN in VASP, lined up by the atoms' potentials in each slab's middle, and followed to the interface along any field there.", "check_against_measurements": {"summary": "The valence offsets were compared with published measurements on 103 pairs, whatever face was measured, and the conduction offsets on 40, many of them derived from measured gaps. They were 0.91 and 0.93 eV off (root mean square). Half of the valence offsets were within 0.38 eV, but 19 missed by over 1 eV, and the worst by 3.9 eV. Sorted afterwards, those with a face that is said to be made neutral by a partly filled plane, or with a warning of a field, did no better than predicting no change, and those with a gap of over 6 eV were about 1.2 eV off. The work and the dipole are unchecked. About a fifth of the library was added after this comparison: most of its magnets, ordered alloys and semimetals, every crystal of over 24 atoms, and those with Pr, Nd or a noble gas.", "properties": {"valence offset": {"bar": "missed, with a mean error in a change of 0.92 eV, against a bar of 0.35 and 1.76 for predicting no change", "least_change_taken_as_resolved": "0.95 eV"}, "conduction offset": {"bar": "missed, with a mean error in a change of 0.70 eV, against a bar of 0.35 and 1.42 for predicting no change", "least_change_taken_as_resolved": "0.95 eV"}}}, "known_limit": "Our DFT code often warns that a k-mesh, which is shifted off Γ, lacks the crystal's symmetry. For 107 bulk crystals with that warning, the HSE06 gaps were within 0.1 eV of VASP's. Its effect on the slabs is untested.", "warnings": ["Nothing tests how far the two crystals would react in time, or whether this interface could be grown. Other faces, endings or oxygen contents can give very different values."], "caution": "Some of these results are doubtful; see the notes after them.", "substrate": {"formula": "GeAsSe", "space_group": "Pnna", "lattice_lengths_A": [5.091, 10.189, 11.843], "face": "(001)", "cells_in_the_ending": 1, "outer_planes_before_relaxing": "As₂Se₂, Ge₃ at 1.6 Å, Ge at 1.8 Å", "on_the_relaxed_bare_face": "each element's outermost atom lies at a depth of 0.0 Å for Se, 0.3 Å for As and 1.5 Å for Ge", "hse06_gap_eV": 2.28, "r2scan_rvv10_gap_without_spin_orbit_coupling_eV": 1.83, "spin_orbit_coupling_included": true, "bare_ionisation_energy_eV": 6.04, "bare_electron_affinity_eV": 3.76}, "film": {"formula": "CsAuCl3", "space_group": "I4/mmm", "lattice_lengths_A": [7.327, 7.327, 10.779], "face": "(001)", "cells_in_the_ending": 1, "outer_planes_before_relaxing": "Cs, Cl at 0.4 Å, Au₂Cl₄ at 2.7 Å (the cut goes through a plane of Cs₂, and leaves it partly filled, with Cs)", "on_the_relaxed_bare_face": "each element's outermost atom lies at a depth of 0.0 Å for Cl, 0.2 Å for Cs and 2.3 Å for Au", "note": "The lattice lengths are the unstrained crystal's, and the bare levels the strained film's.", "hse06_gap_eV": 0.84, "r2scan_rvv10_gap_without_spin_orbit_coupling_eV": 0.47, "spin_orbit_coupling_included": true, "bare_ionisation_energy_eV": 4.91, "bare_electron_affinity_eV": 4.07}, "fit": "2 cells of CsAuCl₃(001) on 2 of GeAsSe(001), with [1-10] along [100], in 103.7 Å² and 196 atoms; the film is strained by −1.7% and −1.7% in the plane and +0.7% along its normal", "values": {"valence_offset_eV": 0.78, "conduction_offset_eV": -0.66, "work_of_separation_J_per_m2": 0.18, "shortest_distance_across_A": 3.47, "interface_dipole_eV": -0.35, "alignment": "straddling (type I), with the lower conduction edge in CsAuCl₃ and the higher valence edge in CsAuCl₃"}, "standard_errors": {}, "definitions": {"valence_offset_eV": "The film's valence edge less the substrate's.", "conduction_offset_eV": "The film's conduction edge less the substrate's.", "work_of_separation_J_per_m2": "The energy to part the interface into two relaxed slabs, with the film still strained.", "shortest_distance_across_A": "The shortest distance between an atom of the substrate and one of the film.", "interface_dipole_eV": "How far joining raises the film's levels against the substrate's, from where a common vacuum level puts them."}, "search": ["the learned potential PET-MAD, with D3's dispersion, relaxed 32 placings, and has a work of separation of 0.15 J/m² for this one", "GeAsSe ends, before relaxing and in one cell of its face, in As₂Se₂, Ge₃ at 1.6 Å, Ge at 1.8 Å", "CsAuCl₃ ends, before relaxing and in one cell of its face, in Cs, Cl at 0.4 Å, Au₂Cl₄ at 2.7 Å (the cut goes through a plane of Cs₂, and leaves it partly filled, with Cs)"], "other_endings": [], "bonding": "shortest distance across 3.47 Å (Cl–Se, the film's atom first); contacts within 1.17 times their covalent radii and 0.7 Å of both atoms' shortest: Cs–Se 3.9 per nm² at 3.65–3.96 Å, Cs–As 3.9 per nm² at 3.82–4.24 Å", "structure": {"cell_A": [[10.182, 0.0, 0.0], [0.0, 10.189, 0.0], [0.0, 0.0, 64.0]], "symbols": "Se Se As As Ge Ge Ge Ge As As Se Se Se Se As As Ge Ge Ge Ge As As Se Se Se Se As As Ge Ge Ge Ge As As Se Se Se Se As As Ge Ge Ge Ge As As Se Se Se Se As As Ge Ge Ge Ge As As Se Se Se Se As As Ge Ge Ge Ge As As Se Se Se Se As As Ge Ge Ge Ge As As Se Se Se Se As As Ge Ge Ge Ge As As Se Se Cs Cl Au Au Cl Cl Cl Cl Cl Cs Cs Cl Au Au Cl Cl Cl Cl Cl Cs Cs Cl Au Au Cl Cl Cl Cl Cl Cs Cs Cl Au Au Cl Cl Cl Cl Cl Cs Cs Cl Au Au Cl Cl Cl Cl Cl Cs Cs Cl Au Au Cl Cl Cl Cl Cl Cs Cs Cl Au Au Cl Cl Cl Cl Cl Cs Cs Cl Au Au Cl Cl Cl Cl Cl Cs Cs Cl Au Au Cl Cl Cl Cl Cl Cs Cs Cl Au Au Cl Cl Cl Cl Cl Cs", "substrate_atoms": 96, "positions_from_the_learned_potential_A": [[4.74, 1.58, 6.83], [2.9, 8.61, 6.83], [0.4, 5.96, 7.11], [2.15, 4.23, 7.11], [3.82, 10.19, 8.31], [1.52, 7.64, 8.51], [1.03, 2.56, 8.51], [3.82, 5.1, 8.71], [0.41, 9.31, 9.91], [2.15, 0.88, 9.91], [4.72, 3.49, 10.19], [2.92, 6.7, 10.19], [0.36, 6.69, 12.81], [2.18, 3.5, 12.81], [4.69, 0.87, 13.04], [2.95, 9.32, 13.04], [1.27, 5.09, 14.29], [3.6, 2.55, 14.47], [4.04, 7.64, 14.47], [1.27, 0.0, 14.65], [4.69, 4.22, 15.9], [2.95, 5.97, 15.9], [0.36, 8.6, 16.13], [2.18, 1.59, 16.13], [4.73, 1.59, 18.73], [2.91, 8.6, 18.73], [0.4, 5.97, 18.97], [2.15, 4.22, 18.97], [3.82, 0.0, 20.22], [1.5, 7.64, 20.39], [1.05, 2.55, 20.39], [3.82, 5.09, 20.57], [0.4, 9.32, 21.82], [2.15, 0.87, 21.82], [4.73, 3.5, 22.05], [2.91, 6.69, 22.05], [0.43, 6.69, 24.64], [2.22, 3.5, 24.68], [4.69, 0.87, 24.98], [2.96, 9.3, 24.99], [1.29, 5.1, 26.14], [3.58, 2.55, 26.39], [4.06, 7.64, 26.43], [1.26, 0.01, 26.54], [4.68, 4.22, 27.82], [2.92, 5.95, 27.81], [0.29, 8.61, 27.98], [2.14, 1.6, 28.04], [9.83, 1.58, 6.83], [7.99, 8.61, 6.83], [5.49, 5.96, 7.11], [7.24, 4.23, 7.11], [8.91, 10.19, 8.31], [6.61, 7.64, 8.51], [6.12, 2.56, 8.51], [8.91, 5.1, 8.71], [5.5, 9.31, 9.91], [7.24, 0.88, 9.91], [9.81, 3.49, 10.19], [8.02, 6.7, 10.19], [5.46, 6.69, 12.81], [7.27, 3.5, 12.81], [9.78, 0.87, 13.04], [8.04, 9.32, 13.04], [6.36, 5.09, 14.29], [8.69, 2.55, 14.47], [9.13, 7.64, 14.47], [6.36, 0.0, 14.65], [9.78, 4.22, 15.9], [8.04, 5.97, 15.9], [5.46, 8.6, 16.13], [7.27, 1.59, 16.13], [9.82, 1.59, 18.73], [8.0, 8.6, 18.73], [5.49, 5.97, 18.97], [7.24, 4.22, 18.97], [8.91, 0.0, 20.22], [6.59, 7.64, 20.39], [6.14, 2.55, 20.39], [8.91, 5.09, 20.57], [5.49, 9.32, 21.82], [7.24, 0.87, 21.82], [9.82, 3.5, 22.05], [8.0, 6.69, 22.05], [5.42, 6.67, 24.74], [7.23, 3.49, 24.7], [9.8, 0.88, 24.91], [8.05, 9.31, 24.87], [6.34, 5.07, 26.21], [8.69, 2.55, 26.32], [9.14, 7.62, 26.27], [6.41, 10.16, 26.51], [9.79, 4.22, 27.72], [8.05, 5.97, 27.73], [5.53, 8.59, 28.05], [7.37, 1.52, 28.0], [5.13, 1.19, 57.0], [7.67, 3.74, 57.17], [7.68, 3.74, 54.84], [7.67, 8.83, 54.72], [7.68, 6.49, 54.7], [7.68, 0.99, 54.71], [10.02, 8.83, 54.7], [5.33, 8.83, 54.71], [7.68, 3.73, 52.51], [0.04, 1.19, 52.04], [5.13, 1.19, 51.99], [7.68, 8.83, 51.64], [7.68, 8.83, 49.31], [7.68, 3.74, 49.31], [7.67, 1.39, 49.32], [7.69, 6.08, 49.31], [4.93, 8.82, 49.31], [0.24, 8.84, 49.32], [7.68, 8.83, 46.99], [5.13, 1.19, 46.6], [0.04, 1.19, 46.6], [7.68, 3.74, 46.21], [7.68, 3.74, 43.89], [7.68, 8.83, 43.89], [7.67, 6.48, 43.89], [7.69, 0.99, 43.89], [10.02, 8.82, 43.88], [5.33, 8.84, 43.89], [7.68, 3.74, 41.56], [0.04, 1.19, 41.17], [5.13, 1.19, 41.17], [7.68, 8.83, 40.79], [7.68, 8.83, 38.46], [7.68, 3.74, 38.46], [7.67, 1.39, 38.46], [7.69, 6.08, 38.46], [4.93, 8.82, 38.46], [0.24, 8.84, 38.46], [7.68, 8.83, 36.13], [5.13, 1.19, 35.77], [0.02, 1.2, 35.73], [7.68, 3.73, 35.26], [7.65, 3.78, 32.93], [7.66, 8.87, 33.02], [7.67, 6.53, 33.11], [7.65, 1.02, 33.0], [10.0, 8.9, 33.08], [5.32, 8.83, 33.05], [7.62, 3.84, 30.61], [4.99, 1.2, 30.77], [0.04, 6.29, 57.0], [2.58, 8.84, 57.17], [2.59, 8.84, 54.84], [2.58, 3.74, 54.72], [2.58, 1.39, 54.7], [2.59, 6.08, 54.71], [4.93, 3.74, 54.7], [0.24, 3.73, 54.71], [2.59, 8.83, 52.51], [5.13, 6.29, 52.04], [0.04, 6.29, 51.99], [2.58, 3.74, 51.64], [2.59, 3.74, 49.31], [2.58, 8.83, 49.31], [2.58, 6.48, 49.32], [2.6, 0.99, 49.31], [10.02, 3.72, 49.31], [5.33, 3.75, 49.32], [2.59, 3.74, 46.99], [0.04, 6.29, 46.6], [5.13, 6.29, 46.6], [2.58, 8.83, 46.21], [2.59, 8.83, 43.89], [2.58, 3.74, 43.89], [2.58, 1.39, 43.89], [2.6, 6.08, 43.89], [4.93, 3.72, 43.88], [0.24, 3.75, 43.89], [2.59, 8.83, 41.56], [5.13, 6.29, 41.17], [0.04, 6.29, 41.17], [2.58, 3.74, 40.79], [2.59, 3.74, 38.46], [2.58, 8.83, 38.46], [2.58, 6.48, 38.46], [2.6, 0.99, 38.46], [10.02, 3.72, 38.46], [5.33, 3.75, 38.46], [2.59, 3.74, 36.13], [0.04, 6.28, 35.78], [5.13, 6.29, 35.73], [2.58, 8.81, 35.28], [2.58, 8.81, 32.95], [2.57, 3.72, 33.04], [2.54, 1.38, 33.11], [2.62, 6.05, 33.08], [4.91, 3.72, 33.08], [0.23, 3.71, 33.05], [2.59, 8.8, 30.63], [0.07, 6.32, 30.91]], "relaxed_positions_A": [[4.74, 1.58, 6.83], [2.9, 8.61, 6.83], [0.4, 5.96, 7.11], [2.15, 4.23, 7.11], [3.82, 10.19, 8.31], [1.52, 7.64, 8.51], [1.03, 2.56, 8.51], [3.82, 5.1, 8.71], [0.41, 9.31, 9.91], [2.15, 0.88, 9.91], [4.72, 3.49, 10.19], [2.92, 6.7, 10.19], [0.36, 6.69, 12.81], [2.18, 3.5, 12.81], [4.69, 0.87, 13.04], [2.95, 9.32, 13.04], [1.27, 5.09, 14.29], [3.6, 2.55, 14.47], [4.04, 7.64, 14.47], [1.27, 0.0, 14.65], [4.69, 4.22, 15.9], [2.95, 5.97, 15.9], [0.36, 8.6, 16.13], [2.18, 1.59, 16.13], [4.73, 1.59, 18.73], [2.91, 8.6, 18.73], [0.4, 5.97, 18.97], [2.15, 4.22, 18.97], [3.82, 0.0, 20.22], [1.5, 7.64, 20.39], [1.05, 2.55, 20.39], [3.82, 5.09, 20.57], [0.4, 9.32, 21.82], [2.15, 0.87, 21.82], [4.73, 3.5, 22.05], [2.91, 6.69, 22.05], [0.41, 6.7, 24.64], [2.22, 3.49, 24.68], [4.69, 0.86, 24.98], [2.96, 9.3, 24.99], [1.29, 5.1, 26.13], [3.59, 2.55, 26.38], [4.05, 7.64, 26.43], [1.27, 0.01, 26.56], [4.68, 4.22, 27.81], [2.92, 5.94, 27.8], [0.29, 8.6, 27.99], [2.16, 1.61, 28.04], [9.83, 1.58, 6.83], [7.99, 8.61, 6.83], [5.49, 5.96, 7.11], [7.24, 4.23, 7.11], [8.91, 10.19, 8.31], [6.61, 7.64, 8.51], [6.12, 2.56, 8.51], [8.91, 5.1, 8.71], [5.5, 9.31, 9.91], [7.24, 0.88, 9.91], [9.81, 3.49, 10.19], [8.02, 6.7, 10.19], [5.46, 6.69, 12.81], [7.27, 3.5, 12.81], [9.78, 0.87, 13.04], [8.04, 9.32, 13.04], [6.36, 5.09, 14.29], [8.69, 2.55, 14.47], [9.13, 7.64, 14.47], [6.36, 0.0, 14.65], [9.78, 4.22, 15.9], [8.04, 5.97, 15.9], [5.46, 8.6, 16.13], [7.27, 1.59, 16.13], [9.82, 1.59, 18.73], [8.0, 8.6, 18.73], [5.49, 5.97, 18.97], [7.24, 4.22, 18.97], [8.91, 0.0, 20.22], [6.59, 7.64, 20.39], [6.14, 2.55, 20.39], [8.91, 5.09, 20.57], [5.49, 9.32, 21.82], [7.24, 0.87, 21.82], [9.82, 3.5, 22.05], [8.0, 6.69, 22.05], [5.42, 6.68, 24.73], [7.24, 3.48, 24.69], [9.81, 0.87, 24.91], [8.05, 9.32, 24.87], [6.34, 5.08, 26.19], [8.7, 2.54, 26.32], [9.14, 7.63, 26.27], [6.41, 10.16, 26.52], [9.8, 4.23, 27.71], [8.05, 5.97, 27.73], [5.52, 8.59, 28.05], [7.36, 1.54, 28.0], [5.12, 1.2, 56.99], [7.66, 3.75, 57.16], [7.67, 3.75, 54.83], [7.66, 8.84, 54.71], [7.67, 6.49, 54.69], [7.67, 0.99, 54.7], [10.01, 8.84, 54.69], [5.32, 8.83, 54.7], [7.67, 3.74, 52.5], [0.03, 1.2, 52.03], [5.12, 1.19, 51.98], [7.67, 8.84, 51.63], [7.67, 8.84, 49.3], [7.67, 3.74, 49.3], [7.66, 1.39, 49.3], [7.68, 6.09, 49.3], [4.92, 8.82, 49.3], [0.23, 8.85, 49.3], [7.67, 8.84, 46.98], [5.12, 1.2, 46.59], [0.03, 1.2, 46.59], [7.67, 3.74, 46.2], [7.67, 3.74, 43.87], [7.67, 8.84, 43.87], [7.66, 6.49, 43.88], [7.68, 0.99, 43.87], [10.01, 8.82, 43.87], [5.32, 8.85, 43.88], [7.67, 3.74, 41.55], [0.03, 1.2, 41.16], [5.12, 1.2, 41.16], [7.67, 8.84, 40.77], [7.67, 8.84, 38.45], [7.67, 3.74, 38.45], [7.66, 1.39, 38.45], [7.68, 6.09, 38.45], [4.92, 8.82, 38.45], [0.23, 8.85, 38.45], [7.67, 8.84, 36.12], [5.12, 1.19, 35.76], [0.02, 1.2, 35.72], [7.67, 3.73, 35.28], [7.65, 3.77, 32.94], [7.66, 8.86, 33.04], [7.66, 6.52, 33.09], [7.65, 1.02, 32.99], [10.01, 8.89, 33.07], [5.32, 8.83, 33.04], [7.61, 3.83, 30.61], [5.0, 1.2, 30.77], [0.03, 6.29, 56.99], [2.57, 8.84, 57.16], [2.58, 8.84, 54.83], [2.57, 3.74, 54.71], [2.57, 1.4, 54.69], [2.58, 6.09, 54.7], [4.92, 3.74, 54.69], [0.23, 3.74, 54.7], [2.58, 8.83, 52.5], [5.12, 6.29, 52.03], [0.03, 6.29, 51.98], [2.57, 3.74, 51.63], [2.58, 3.74, 49.3], [2.57, 8.84, 49.3], [2.57, 6.49, 49.3], [2.59, 0.99, 49.3], [10.01, 3.73, 49.3], [5.32, 3.75, 49.3], [2.58, 3.74, 46.98], [0.03, 6.29, 46.59], [5.12, 6.29, 46.59], [2.57, 8.84, 46.2], [2.58, 8.84, 43.87], [2.57, 3.74, 43.87], [2.57, 1.39, 43.88], [2.59, 6.09, 43.87], [4.92, 3.73, 43.87], [0.23, 3.75, 43.88], [2.58, 8.84, 41.55], [5.12, 6.29, 41.16], [0.03, 6.29, 41.16], [2.57, 3.74, 40.77], [2.58, 3.74, 38.45], [2.57, 8.84, 38.45], [2.57, 6.49, 38.45], [2.59, 0.99, 38.45], [10.01, 3.73, 38.45], [5.32, 3.75, 38.45], [2.58, 3.74, 36.12], [0.03, 6.29, 35.77], [5.13, 6.29, 35.72], [2.57, 8.83, 35.3], [2.58, 8.82, 32.96], [2.57, 3.72, 33.06], [2.53, 1.38, 33.07], [2.61, 6.07, 33.08], [4.91, 3.73, 33.06], [0.22, 3.72, 33.06], [2.59, 8.8, 30.63], [0.06, 6.3, 30.89]], "largest_force_eV_per_A": 0.014}, "notes_on_the_results": {"warnings": ["CsAuCl₃'s bare levels, and so the dipole, are those of its partly filled plane, and may be far from a real surface's. So may the line-up, where the crystals hardly bond."]}, "run_times": ["structure search with the learned potential PET-MAD and D3 (196 atoms): 331 s on 16 vCPUs (Intel Xeon).", "r²SCAN+rVV10 potentials and edges of a bulk crystal in our DFT code, 2 runs (10 to 24 atoms): 8 to 32 s each on 16 vCPUs (AMD EPYC, Intel Xeon).", "HSE06 band edges of a bulk crystal in our DFT code (24 atoms): 33 s on 60 vCPUs (Intel Xeon).", "HSE06 band edges of a bulk crystal in our DFT code (10 atoms): 12 s on 16 vCPUs (AMD EPYC).", "r²SCAN+rVV10 relaxation of a slab in our DFT code, 3 runs (96 to 196 atoms): 120 to 825 s each on 16 vCPUs (Intel Xeon).", "r²SCAN+rVV10 single point of a slab in our DFT code, 3 runs (96 to 196 atoms): 43 to 420 s each on 16 vCPUs (Intel Xeon)."]}